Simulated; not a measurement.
{"series": "Single impacts of H at 25 eV on a rearranged form of amorphous Al₂O₃ with F, along the normal", "what_changes": "the aim", "about": "These values are gathered from the members' own records, and the series may have further members that aren't given here. A pair of members is compared in the methods that have both. The methods disagree on it if two put it in opposite orders, each by more than any stated margin, and it's otherwise too close to tell if one is within that margin. Signs are counted likewise. A percentage is null where the mean size is within the margin. Agreement between methods doesn't show that they're right.", "quantities": [{"quantity": "the share of its energy that the projectile takes away, in %", "methods_and_checks": ["Each value is from one trajectory of a neutral atom into a slab at rest, by Born–Oppenheimer dynamics in VASP in the functional that is named. It hasn't been checked against measurements. The periodic cells are small, which can change what leaves and the damage. Such cells were tested against much larger ones with Ar, on a learned potential. Where either cell lost an atom off its top, both lost as many in about 70%. The counts of broken bonds differed by 28% of their mean. Bonds are judged by distance."], "members": [{"member": "a point 0.1 Å from the highest Al atom", "note": "In r²SCAN: The H is reflected, and keeps 22.01 eV (88.1% of its energy). Nothing else leaves within 95 fs. No bond is left broken or new.", "r²SCAN": 88.1}, {"member": "point 1 of an evenly scattered sequence", "note": "In r²SCAN: The H is reflected, and keeps 21.78 eV (87.1% of its energy). Nothing else leaves within 82 fs. No bond is left broken or new.", "r²SCAN": 87.1}]}, {"quantity": "the projectile's greatest depth beneath the host's highest atom, in Å", "methods_and_checks": ["Each value is from one trajectory of a neutral atom into a slab at rest, by Born–Oppenheimer dynamics in VASP in the functional that is named. It hasn't been checked against measurements."], "members": [{"member": "a point 0.1 Å from the highest Al atom", "r²SCAN": -0.67}, {"member": "point 1 of an evenly scattered sequence", "r²SCAN": 1.5}]}, {"quantity": "the greatest kinetic energy of any of the slab's atoms, in eV", "methods_and_checks": ["Each value is from one trajectory of a neutral atom into a slab at rest, by Born–Oppenheimer dynamics in VASP in the functional that is named. It hasn't been checked against measurements."], "members": [{"member": "a point 0.1 Å from the highest Al atom", "r²SCAN": 2.54}, {"member": "point 1 of an evenly scattered sequence", "r²SCAN": 1.45}]}, {"quantity": "the potential energy at the step with the greatest force on the projectile, in eV", "methods_and_checks": ["Single points in VASP on structures from one r²SCAN trajectory for each member, counted from the slab at rest and the projectile far away. All the methods share those structures, and what an impact leaves is partly chance, so their agreement doesn't make a jump between members a trend. No such energy has been checked against a measurement."], "members": [{"member": "a point 0.1 Å from the highest Al atom", "r²SCAN": 21.27, "r²SCAN+rVV10": 21.25, "PBEsol": 21.0, "RPBE": 21.46}, {"member": "point 1 of an evenly scattered sequence", "r²SCAN": 12.66, "r²SCAN+rVV10": 12.59, "PBEsol": 12.24, "RPBE": 12.76}], "agreement": {"margin": 0.2, "all methods": {"on_each_member's_sign": {"agree": 2, "disagree": 0}, "on_each_pair's_order": {"agree": 1, "disagree": 0}}, "r²SCAN+rVV10 against r²SCAN": {"on_each_member's_sign": {"agree": 2, "disagree": 0}, "on_each_pair's_order": {"agree": 1, "disagree": 0}, "mean_difference": -0.045, "mean_absolute_difference_as_percent_of_the_mean_size": 0.3, "mean_absolute_difference_in_changes_between_members_as_percent_of_their_mean_size": 0.6}, "PBEsol against r²SCAN": {"on_each_member's_sign": {"agree": 2, "disagree": 0}, "on_each_pair's_order": {"agree": 1, "disagree": 0}, "mean_difference": -0.345, "mean_absolute_difference_as_percent_of_the_mean_size": 2.0, "mean_absolute_difference_in_changes_between_members_as_percent_of_their_mean_size": 1.7}, "RPBE against r²SCAN": {"on_each_member's_sign": {"agree": 2, "disagree": 0}, "on_each_pair's_order": {"agree": 1, "disagree": 0}, "mean_difference": 0.145, "mean_absolute_difference_as_percent_of_the_mean_size": 0.9, "mean_absolute_difference_in_changes_between_members_as_percent_of_their_mean_size": 1.0}}}]}